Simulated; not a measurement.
{"reaction": "RhH(CO)4 + SiCl2 → Rh(SiHCl2)(CO)4", "what": "Insertion in the gas: SiCl2 inserts into the Rh–H bond.", "about": "One reaction of two uncharged molecules in the gas. The first is a precursor for atomic layer or chemical vapour deposition, a fragment of one or the product of its earlier exchanges, and the other a co-reactant, etchant, by-product or radical that it may meet. Such reactions run where doses overlap, and are only analogues of those on a surface. The reaction was listed by rule, so the same pair may react faster in another way, and its molecules may never have been made. Each is taken as a monomer, though some, such as BH3 and many of Al's, dimerise. Formulas show which atoms are joined, and no multiple bonds.", "method": {"program": "PySCF 2.15.1, in Gaussian basis sets with density fitting. Elements beyond Kr have scalar-relativistic core potentials, and lighter ones no relativity.", "search": "The learned potential OrbMol-v2 searched each molecule's shapes, conformers and spins. It sought the path from random guesses with the bonds half made, and by drawing the free molecules together, and followed each saddle down on both sides. Isomers of one complex are taken to interconvert freely.", "structures": "The lowest few forms of each molecule and the lowest path's saddles were relaxed in ωB97X-D3(BJ), in def2-TZVP with def2-SVP on C and H. So were that path's intermediates, and the reactants' complex and the deepest one where the potential binds them by over 34 kJ/mol, in one whole spin. That functional also gave the harmonic vibrations (by finite differences), the dipoles, the Mayer bond orders and the Hirshfeld charges, whose free atoms are spherical, spin-restricted Hartree–Fock ones.", "energies": "Single points on those structures in def2-TZVPD, with no counterpoise correction. ωB97M-V is the main method, and each molecule has the spin that is lowest in it. Open shells are unrestricted, and so is a singlet saddle, pair's complex or molecule with a partly filled d shell, where ωB97X-D3(BJ) finds that lower. Those states were tested for stability only in that functional, from which the others start. The d⁰ molecules of Cr, Ru and Os were tested too, unless a doubt says otherwise, but are taken as open shells only where all four functionals prefer that by 8 kJ/mol or more, since exact exchange favours it. Other singlet molecules are restricted and untested. r²SCAN has no exact exchange, and usually puts barriers too low. Spin–orbit coupling is left out, but for the levels of free O, OH and halogen atoms, which are from separate first-order PBE0 runs in our DFT code.", "CCSD(T)": "On restricted Hartree–Fock orbitals with a frozen core, in def2-TZVPP, plus MP2's change on going to def2-QZVPP. It isn't extrapolated to a complete basis. Transition metals' outer s and p shells, and the d shells of Ga to Br and In to I, are correlated in these valence bases with no counterpoise correction, which overbinds their saddles and complexes (by up to 26 kJ/mol, or 39%, in a few tests in MP2).", "thermal_terms": "Ideal gases at 1 bar, of rigid rotors with unscaled harmonic vibrations, each in one conformer. The entropy of modes under about 100 cm⁻¹ is damped by Grimme's formula. All the methods share these terms.", "rates": "Transition-state theory from the free reactants over each saddle, with Eckart's tunnelling. That is in series with their meeting, as hard spheres 5 Å across, and with the products' parting, by detailed balance with such a meeting (or for a single product, with its falling apart at kT/h). They're forward rates, in the limit of high pressure, with any complex in a steady state. An error of 10 kJ/mol changes one eightfold at 300 °C. The shared entropies' error can be tenfold too, and isn't in the spread."}, "known_errors": ["Against measurements on small molecules, ωB97M-V missed three of our five marks. Its reaction enthalpies are off by 7 kJ/mol on average (8%) in 27 cases with no transition metal, which passed, and by 20 (24%) in 14 with one, which missed. Its 16 rates of abstraction are off threefold on average, which passed. Its 12 other rates are off twentyfold, and their changes between like cases by 106%, which missed. The worst are its only two of transition metals: Ti(NMe2)4 with NH3 is ten million times too slow, for no known reason, and Fe(CO)4 with H2, which changes spin, 20,000 times too fast. Its 20 activation energies are off by 7 kJ/mol (42%), which missed. In that order CCSD(T), which lacks that Ti case, is off by 6%, 16%, elevenfold, eightfold and 21%. Four more cases have no calculated rate. Nearly all the rates are of silanes and germanes, and none is of Mo, W, Ru, Rh or Ir, nor of an exchange between centres, a silylation, an addition to an oxo or a transfer of O.", "In 47 random cases with a rate, most of them small, a separate search from other random starts gave one over ten times higher in 1 (2%), by 300,000 times, and over ten times lower in 2.", "DFT refines only the potential's lowest saddle for a stage, unless that fails. "], "molecules": {"RhH(CO)4": {"spin": "singlet", "reacting_bonds": ["Rh–H 1.58 Å, order 0.78"], "charges_e": ["Rh +0.16"], "dipole_D": 0.74, "symmetry_number": 3}, "SiCl2": {"spin": "singlet", "dipole_D": 0.89, "symmetry_number": 2}, "Rh(SiHCl2)(CO)4": {"spin": "singlet", "reacting_bonds": ["Rh–Si 2.35 Å, order 0.82", "Si–H 1.48 Å, order 0.94"], "charges_e": ["Rh +0.14", "Si +0.18"], "dipole_D": 3.04, "symmetry_number": 1}}, "the_parted_bond_in_the_product": "Rh–H 3.26 Å, order 0.02", "reaction_enthalpy_at_298_K_kJ_mol": {"ωB97M-V": -185.7, "PW6B95-D3(BJ)": -189.7, "PBE0-D3(BJ)": -203.1, "r²SCAN-D4": -203.8, "CCSD(T)": -198.1, "range": "18.1 kJ/mol, 9% of their mean size", "signs": "agree"}, "of_which_zero_point_kJ_mol": 7.5, "reaction_entropy_at_298_K_J_mol_K": -175.8, "ωB97M-V_reaction_free_energy_at_1_bar_kJ_mol": {"100 °C": -119.2, "200 °C": -100.5, "300 °C": -81.8, "400 °C": -63.2}, "paths": [{"whole_spin": "singlet", "tries": 192, "path": "The lowest that one search found. A lower one may exist.", "another_search": "Those tries were in two searches, and the other's path is 0.3 powers of ten slower at 300 °C in ωB97M-V.", "stages": [{"saddle_between": "the reactants' complex and the product, by descents in DFT", "imaginary_mode_cm-1": "341i", "enthalpy_over_the_free_reactants_at_298_K_kJ_mol": {"ωB97M-V": 68.4, "PW6B95-D3(BJ)": 47.9, "PBE0-D3(BJ)": 36.2, "r²SCAN-D4": 36.7, "CCSD(T)": 65.3, "range": "32.2 kJ/mol, 63% of their mean size", "signs": "agree"}, "of_which_zero_point_kJ_mol": -1.2, "entropy_at_298_K_J_mol_K": -168.3, "parting": ["Rh–H 1.77 Å, order 0.46"], "forming": ["Rh–Si 2.87 Å, order 0.28", "Si–H 1.79 Å, order 0.48"], "other_bonds_between_the_two": ["C–Si 2.48 Å, order 0.39"], "charge_on_the_first_reactants_atoms_e": 0.22, "structure_Å": "Rh 0.00 0.00 0.00; C -1.99 -0.09 0.25; O -3.11 -0.12 0.39; C -0.11 0.56 -1.86; O -0.16 0.84 -2.95; C 0.31 -0.78 1.80; O 0.52 -0.81 2.93; C 1.15 1.50 0.45; O 1.81 2.38 0.74; H 0.54 -1.50 -0.75; Cl -1.44 -3.54 -0.68; Si 0.21 -2.84 0.41; Cl 1.85 -3.85 -0.40"}]}], "rates": {"°C": [100, 200, 300, 400], "log10_rate_constant_cm3_per_molecule_and_s": {"ωB97M-V": [-24.9, -22.8, -21.4, -20.4], "PW6B95-D3(BJ)": [-22.0, -20.5, -19.5, -18.8], "PBE0-D3(BJ)": [-20.4, -19.2, -18.4, -17.9], "r²SCAN-D4": [-20.4, -19.3, -18.5, -17.9], "CCSD(T)": [-24.4, -22.4, -21.1, -20.1], "range": [4.5, 3.6, 3.0, 2.5]}, "ωB97M-V_log10_chance_per_collision": [-15.3, -13.2, -11.9, -10.9], "ωB97M-V_limited_at_300_°C_by": "a saddle", "ωB97M-V_tunnelling_factor_at_the_highest_saddle": [1.1, 1.0, 1.0, 1.0]}, "doubts": ["A single product has to lose its energy in collisions, so at a reactor's low pressure the rate can be far lower, or the product may fall apart in another way."], "run_times": ["search over shapes, conformers and spins, with the learned potential OrbMol-v2, 3 runs (3 to 13 atoms): 10 to 73 s each on 4 vCPUs (AMD EPYC, Intel Xeon).", "ωB97X-D3(BJ) relaxations and vibrations, and single points in four functionals, in PySCF (10 atoms): 770 s on 8 vCPUs (AMD EPYC).", "ωB97X-D3(BJ) relaxations and vibrations, and single points in four functionals, in PySCF (3 atoms): 74 s on 4 vCPUs (AMD EPYC).", "ωB97X-D3(BJ) relaxations and vibrations, and single points in four functionals, in PySCF (13 atoms): 2,237 s on 16 vCPUs (AMD EPYC).", "search for a reaction's path, with the learned potential OrbMol-v2, 2 runs (13 atoms): 280 to 713 s each on 16 vCPUs (AMD EPYC).", "ωB97X-D3(BJ) saddle search and vibrations, and single points in four functionals, in PySCF, 2 runs (13 atoms): 2,800 to 3,963 s each on 16 vCPUs (AMD EPYC).", "CCSD(T) in a triple-zeta basis, and MP2 in that and a quadruple-zeta one, in PySCF, 3 runs (13 atoms): 6,275 to 10,101 s each on 32 vCPUs (AMD EPYC).", "CCSD(T) in a triple-zeta basis, and MP2 in that and a quadruple-zeta one, in PySCF (10 atoms): 1,965 s on 16 vCPUs (AMD EPYC).", "CCSD(T) in a triple-zeta basis, and MP2 in that and a quadruple-zeta one, in PySCF (3 atoms): 32 s on 4 vCPUs (AMD EPYC)."]}